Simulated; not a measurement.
{"property": "how strain changes a point defect's energies", "host": "wurtzite ZnO", "formula": "ZnO", "defect": "Tc on a site of Zn", "symbol": "Tc_Zn", "method": "Plane-wave PAW DFT, in a supercell of 300 sites with one k-point at Γ, Gaussian smearing of 0.01 eV and no symmetry, at 0 K and without vibrations, dispersion or spin–orbit coupling. Each charge starts from its own lowest site, structure and spin, which a search of many sites, rebonded shapes and random moves had found in r²SCAN and HSE06, without strain. HSE06 relaxed the atoms to 0.005 eV/Å without strain, and to 0.01 at each strain of the series. DD-r²SCAN, r²SCAN and HSEsol each moved the atoms again, without strain. Each method has its own lattice and elastic constants, and its cutoff's middle is 510 eV in HSE06, 570 eV in DD-r²SCAN, 570 eV in r²SCAN and 570 eV in HSEsol. DD-r²SCAN is a dielectric-dependent global hybrid on r²SCAN, whose 23.1% of exact exchange is the inverse of r²SCAN's optical permittivity. Each relaxed cell was searched for lower electronic states, with an open shell's net spin held. A strained one starts from the unstrained structure and magnetic order, so another form may come lower under strain. Dipoles come from the stress less the perfect supercell's, averaged over the defect's own symmetry. Charged formation energies have Kumagai and Oba's correction, with r²SCAN's static permittivity and its slope in the strain. Their dipoles take the band edge's own slope, in place of the program's estimated offset.", "known_error": "Against measurements, and as a share of their mean size, HSE06 missed the volumes of 12 dopants in Si, Ge, GaAs and diamond by 20% on average, the pressure shifts of 16 levels in Si, Ge, GaAs and InP by 19%, and the traceless dipoles of 6 defects in Si and diamond by 26%, with every clear sign right. Most of those levels' shifts are largely the band's own. No other host was checked, and so no oxide or nitride.", "definitions": "Strain and stress are positive in tension. The conventional cell's a lies along x and its b in the plane of x and y, and tensors are listed as xx, yy, zz, yz, xz and xy. The elastic dipole is minus the formation energy's slope in the strain, with the atoms' chemical potentials fixed. The relaxation volume is that energy's slope in the pressure, where 1 Å³ is 6.24 meV/GPa. It's the crystal's change of volume at a fixed number of sites. An atom's listed neighbours are only its nearest, and may leave out bonds that are over about a tenth longer. A charged defect's values depend on where its electrons go, and have the Fermi level tied to the valence band's top unless they name the conduction band. Where a strain splits either edge, dipoles and slopes take its mean, while the series takes the highest valence state and the lowest conduction one. Under biaxial strain the crystal is a film on the named plane with a free face, and under uniaxial stress a bar along the named direction with free sides, both by linear elasticity. Slopes are for the printed orientation under each equivalent plane or direction. The series takes at each sign the one that lowers the energy most, as if the defect could turn. Each charge is oriented and turned by itself, so the difference of two charges' printed slopes needn't be a level's. The values hold only for the printed form and its copies under the host's symmetry. Any form on an unlike site or along an unlike bond (basal instead of along c, or the reverse) wasn't strained, though it can lie close in energy and have slopes of the other sign.", "notes": ["At the charge +2: Another spin lay close in the search, so the spin is uncertain.", "r²SCAN has no value for the charge +2, since a carrier spread over the supercell.", "r²SCAN has no value for the charge +1, since a carrier spread over the supercell."], "host_crystal": {"space_group": "P6_3mc", "a_b_c_Å": {"HSE06": [3.249, 3.249, 5.221], "DD-r²SCAN": [3.226, 3.226, 5.176], "r²SCAN": [3.236, 3.236, 5.211], "HSEsol": [3.215, 3.215, 5.167]}, "volume_per_atom_Å3": {"HSE06": 11.94, "DD-r²SCAN": 11.66, "r²SCAN": 11.81, "HSEsol": 11.57}, "bulk_modulus_GPa": {"HSE06": 145, "DD-r²SCAN": 158, "r²SCAN": 150, "HSEsol": 158}, "elastic_constants_in_HSE06_GPa": {"C11": 213, "C12": 121, "C13": 105, "C33": 219, "C44": 43, "C66": 46}, "band_gap_eV": {"HSE06": 2.52, "DD-r²SCAN": 3.41, "r²SCAN": 1.26, "HSEsol": 2.48}, "gap_under_pressure_meV_per_GPa": {"HSE06": 16.1, "DD-r²SCAN": 15.4, "r²SCAN": 10.3, "HSEsol": 14.6}, "dipole_to_add_per_unit_charge_for_the_conduction_band_in_HSE06_eV": [1.6, 1.6, 3.6, 0.0, 0.0, 0.0]}, "states": [{"charge": 3, "net_spin_μB": 2, "structure_in_HSE06": {"point_group_within_0.04_Å": "3m", "in_words": "One Tc has 3 O at 1.82 Å and 2 O at 1.99 to 2.12 Å, and lies 0.28 Å from a site of Zn, which in the perfect crystal has 4 neighbours at a mean 1.98 Å. The host's other largest moves are O by 0.84 Å and Zn by 0.47 Å. The largest moments, in μB, are 1.51 on Tc and 0.10 on O.", "nearest_atoms_Å": ["Tc 0.00 0.00 0.00", "O 0.00 1.82 -0.19", "O -1.57 -0.91 -0.19", "O 1.57 -0.91 -0.19", "O 0.00 0.00 1.99", "O 0.00 0.00 -2.12", "Zn 0.00 0.00 -5.41"]}, "Bader_charges_and_volumes_in_HSE06": "Tc +2.32 e and 11.1 Å³; the perfect host's O -1.31 e and 13.4 Å³; the perfect host's Zn +1.31 e and 10.4 Å³", "elastic_dipole_eV": {"HSE06": [18.0, 18.0, 11.0, 0.0, 0.0, 0.0], "DD-r²SCAN": [18.7, 18.7, 11.1, 0.0, 0.0, 0.0], "r²SCAN": [18.7, 18.7, 12.0, 0.0, 0.0, 0.0], "HSEsol": [18.5, 18.5, 11.2, 0.0, 0.0, 0.0]}, "relaxation_volume_Å3": {"HSE06": 17.1, "DD-r²SCAN": 16.2, "r²SCAN": 17.5, "HSEsol": 16.2}, "relaxation_volume_with_the_Fermi_level_at_the_conduction_band_Å3": {"HSE06": 24.9, "DD-r²SCAN": 23.6, "r²SCAN": 22.4, "HSEsol": 23.2}, "slopes_of_the_formation_energy": {"meV_per_%_of_biaxial_strain": {"(0 0 1)": {"HSE06": -254, "DD-r²SCAN": -261, "r²SCAN": -251, "HSEsol": -257}}, "meV_per_%_of_strain_under_uniaxial_stress": {"[1 0 0], [1 1 0], [0 1 0]": {"HSE06": -72, "DD-r²SCAN": -71, "r²SCAN": -66, "HSEsol": -70}}}}, {"charge": 2, "net_spin_μB": 1, "structure_in_HSE06": {"point_group_within_0.04_Å": "m", "in_words": "One Tc has 3 O at 1.84 to 1.91 Å and 2 O at 2.10 to 2.15 Å, and lies 0.33 Å from a site of Zn, which in the perfect crystal has 4 neighbours at a mean 1.98 Å. The host's other largest moves are O by 0.76 Å and Zn by 0.41 Å. The largest moments, in μB, are 0.81 on Tc.", "nearest_atoms_Å": ["Tc 0.00 0.00 0.00", "O 1.58 -0.92 -0.17", "O -0.07 1.89 -0.20", "O -1.68 -0.88 -0.20", "O -0.05 0.03 2.10", "O -0.04 0.03 -2.15", "Zn -0.06 0.03 -5.30"]}, "Bader_charges_and_volumes_in_HSE06": "Tc +1.99 e and 12.4 Å³", "elastic_dipole_eV": {"HSE06": [11.9, 11.6, 6.2, 0.0, 0.0, -0.3], "DD-r²SCAN": [12.6, 12.2, 5.8, 0.0, -0.1, -0.3], "HSEsol": [12.5, 12.1, 6.2, 0.0, 0.0, -0.3]}, "relaxation_volume_Å3": {"HSE06": 10.8, "DD-r²SCAN": 10.2, "HSEsol": 10.3}, "relaxation_volume_with_the_Fermi_level_at_the_conduction_band_Å3": {"HSE06": 16.0, "DD-r²SCAN": 15.2, "HSEsol": 15.0}, "slopes_of_the_formation_energy": {"meV_per_%_of_biaxial_strain": {"(0 0 1)": {"HSE06": -176, "DD-r²SCAN": -189, "HSEsol": -183}}, "meV_per_%_of_strain_under_uniaxial_stress": {"[1 0 0], [0 1 0]": {"HSE06": -52, "DD-r²SCAN": -55, "HSEsol": -53}, "[1 1 0]": {"HSE06": -45, "DD-r²SCAN": -46, "HSEsol": -45}}}}, {"charge": 1, "net_spin_μB": 4, "structure_in_HSE06": {"point_group_within_0.04_Å": "m", "in_words": "One Tc has 5 O at 2.05 to 2.20 Å, and lies 0.33 Å from a site of Zn, which in the perfect crystal has 4 neighbours at a mean 1.98 Å. The host's other largest moves are O by 0.85 Å and Zn by 0.41 Å. The largest moments, in μB, are 3.23 on Tc, 0.14 on O, 0.14 on O and 0.14 on O.", "nearest_atoms_Å": ["Tc 0.00 0.00 0.00", "O 0.20 -2.03 -0.25", "O -1.66 1.18 -0.25", "O 0.08 0.05 2.06", "O 0.07 0.04 -2.09", "O 1.89 1.09 -0.26", "Zn 0.12 0.07 -5.34"]}, "Bader_charges_and_volumes_in_HSE06": "Tc +1.75 e and 14.4 Å³", "elastic_dipole_eV": {"HSE06": [11.3, 12.9, 4.3, 0.0, 0.0, -1.4], "DD-r²SCAN": [12.1, 13.8, 4.2, 0.0, 0.1, -1.5], "HSEsol": [11.6, 13.5, 4.3, 0.0, 0.1, -1.6]}, "relaxation_volume_Å3": {"HSE06": 10.3, "DD-r²SCAN": 10.0, "HSEsol": 9.8}, "relaxation_volume_with_the_Fermi_level_at_the_conduction_band_Å3": {"HSE06": 12.9, "DD-r²SCAN": 12.4, "HSEsol": 12.1}, "slopes_of_the_formation_energy": {"meV_per_%_of_biaxial_strain": {"(0 0 1)": {"HSE06": -201, "DD-r²SCAN": -216, "HSEsol": -208}}, "meV_per_%_of_strain_under_uniaxial_stress": {"[1 0 0], [1 1 0]": {"HSE06": -45, "DD-r²SCAN": -47, "HSEsol": -44}, "[0 1 0]": {"HSE06": -80, "DD-r²SCAN": -84, "HSEsol": -84}}}}], "levels": [{"transition": "(+3/+2)", "above_the_valence_band_eV": {"HSE06": 1.28, "DD-r²SCAN": 1.62, "HSEsol": 1.17}, "growth_of_its_distance_from_the_valence_band_meV_per_GPa": {"HSE06": -40, "DD-r²SCAN": -38, "HSEsol": -37}, "growth_of_its_distance_from_the_conduction_band_meV_per_GPa": {"HSE06": 56, "DD-r²SCAN": 53, "HSEsol": 51}}, {"transition": "(+2/+1)", "above_the_valence_band_eV": {"HSE06": 1.96, "DD-r²SCAN": 2.04, "HSEsol": 2.01}, "growth_of_its_distance_from_the_valence_band_meV_per_GPa": {"HSE06": -3, "DD-r²SCAN": -2, "HSEsol": -3}, "growth_of_its_distance_from_the_conduction_band_meV_per_GPa": {"HSE06": 19, "DD-r²SCAN": 17, "HSEsol": 18}}], "agreement_of_the_methods": "Each of the defect's volumes and slopes has 3 to 4 methods. Of the 17 that aren't close to zero, they agree on every sign, and their range is a median 7% of the largest size. They agree on the order of the charges' volumes.", "series_in_HSE06": {"hydrostatic_pressure": {"volume_change_%": [-1.5, 0.0, 1.5], "pressure_GPa": [2.25, 0.0, -2.1], "band_gap_eV": [2.559, 2.524, 2.489], "charge_+3": {"change_in_formation_energy_meV": [228, 0, -229], "the_same_at_the_conduction_band_meV": [332, 0, -334], "mean_distance_from_Tc_to_its_4_nearest_O_Å": [1.862, 1.865, 1.868]}, "charge_+2": {"change_in_formation_energy_meV": [144, 0, -146], "the_same_at_the_conduction_band_meV": [214, 0, -216], "mean_distance_from_Tc_to_its_3_nearest_O_Å": [1.88, 1.884, 1.887]}, "charge_+1": {"change_in_formation_energy_meV": [139, 0, -140], "the_same_at_the_conduction_band_meV": [174, 0, -175], "mean_distance_from_Tc_to_its_5_nearest_O_Å": [2.086, 2.092, 2.098]}, "(+3/+2)_above_the_valence_band_eV": [1.2, 1.283, 1.365], "(+2/+1)_above_the_valence_band_eV": [1.953, 1.958, 1.964]}, "biaxial_strain_on_(0 0 1)": {"strain_%": [-2.0, -1.0, 0.0, 1.0, 2.0], "stress_GPa": [-4.88, -2.39, 0.0, 2.27, 4.43], "volume_change_per_unit_strain": 1.04, "band_gap_eV": [2.508, 2.519, 2.524, 2.523, 2.516], "rise_of_the_valence_top_beyond_its_mean_slope_meV": [2, 1, 0, 1, 3], "charge_+3": {"change_in_formation_energy_meV": [481, 248, 0, -261, -536], "the_same_at_the_conduction_band_meV": [433, 232, 0, -264, -560], "mean_distance_from_Tc_to_its_4_nearest_O_Å": [1.86, 1.863, 1.865, 1.867, 1.869]}, "charge_+2": {"change_in_formation_energy_meV": [343, 173, 0, -177, -356], "the_same_at_the_conduction_band_meV": [311, 163, 0, -179, -372], "mean_distance_from_Tc_to_its_3_nearest_O_Å": [1.877, 1.88, 1.884, 1.887, 1.891]}, "charge_+1": {"change_in_formation_energy_meV": [401, 200, 0, -200, -397], "the_same_at_the_conduction_band_meV": [385, 195, 0, -201, -405], "mean_distance_from_Tc_to_its_5_nearest_O_Å": [2.083, 2.087, 2.092, 2.097, 2.101]}, "(+3/+2)_above_the_valence_band_eV": [1.145, 1.208, 1.283, 1.366, 1.462], "(+2/+1)_above_the_valence_band_eV": [2.016, 1.986, 1.958, 1.936, 1.918]}, "uniaxial_stress_along_[1 0 0]_unless_another_is_named": {"strain_%": [-1.0, 0.0, 1.0], "stress_GPa": [-1.33, 0.0, 1.3], "volume_change_per_unit_strain": 0.29, "band_gap_eV": [2.506, 2.524, 2.507], "rise_of_the_valence_top_beyond_its_mean_slope_meV": [17, 0, 16], "charge_+3": {"change_in_formation_energy_meV": [121, 0, -25], "the_same_at_the_conduction_band_meV": [66, 0, -76], "mean_distance_from_Tc_to_its_4_nearest_O_Å": [1.864, 1.865, 1.866]}, "charge_+2": {"direction": ["[1 1 0]", null, "[1 0 0]"], "change_in_formation_energy_meV": [78, 0, -21], "the_same_at_the_conduction_band_meV": [42, 0, -55], "mean_distance_from_Tc_to_its_3_nearest_O_Å": [1.883, 1.884, 1.885]}, "charge_+1": {"direction": ["[1 0 0]", null, "[0 1 0]"], "change_in_formation_energy_meV": [59, 0, -66], "the_same_at_the_conduction_band_meV": [41, 0, -83], "mean_distance_from_Tc_to_its_5_nearest_O_Å": [2.09, 2.092, 2.093]}, "(+3/+2)_above_the_valence_band_eV": [1.24, 1.283, 1.287], "(+2/+1)_above_the_valence_band_eV": [1.939, 1.958, 1.913]}}, "run_times": ["HSE06 relaxation and search for lower states of the perfect supercell, in the DFT code (300 atoms): 42 s on one H200.", "HSE06 relaxation and search for lower states, in the DFT code, 3 runs (300 atoms): 55 to 103 s each on one H100.", "HSE06 relaxations and searches for lower states under strain of the perfect supercell, in the DFT code, 5 runs (300 atoms): 83 to 149 s each on one H200.", "HSE06 relaxations and searches for lower states under strain, in the DFT code, 3 runs (300 atoms): 338 to 637 s each on one H100.", "DD-r²SCAN relaxation and search for lower states of the perfect supercell, in the DFT code (300 atoms): 66 s on one H200.", "DD-r²SCAN relaxation and search for lower states, in the DFT code, 3 runs (300 atoms): 75 to 163 s each on one H100.", "r²SCAN relaxation and search for lower states of the perfect supercell, in the DFT code (300 atoms): 86 s on 32 vCPUs (AMD EPYC).", "r²SCAN relaxation and search for lower states, in the DFT code, 3 runs (300 atoms): 253 to 767 s each on 32 vCPUs (AMD EPYC 9755).", "HSEsol relaxation and search for lower states of the perfect supercell, in the DFT code (300 atoms): 69 s on one H100.", "HSEsol relaxation and search for lower states, in the DFT code, 3 runs (300 atoms): 72 to 104 s each on one H100."]}